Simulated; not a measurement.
{"material": "amorphous Si₅₀Al₂₆Y₂₄ oxynitride with 31% N", "family": "silicate, aluminate and oxynitride glasses", "design": {"Al": 26, "Mg": 0, "Sr": 0, "La": 0, "Y": 24, "Sc": 0, "Ta": 0, "Ti": 0, "nitrogen": 31}, "nominal_atomic_percent": {"Si": 19.88, "Al": 10.34, "Y": 9.54, "O": 41.57, "N": 18.68}, "method": "One small cell of this glass, which a learned potential quenched from the melt. r²SCAN in the DFT code relaxed the atoms without spin, in a cell whose volume the potential had set, and HSE06 was run on the result. A gap lies between a cell's highest filled and lowest empty levels at Γ, so tail and defect states count. The formation energy is from the elements' crystals and O₂ and N₂ molecules, with no correction. The quench is many orders of magnitude faster than any real melt's, and the glass has no hydrogen or pores, so a deposited film may be denser or lighter. This composition may crystallise, unmix or lose nitrogen when it is really melted.", "check_against_measurements": "None of these values has been checked against measurements.", "atoms_in_the_cell": {"Al": 8, "N": 15, "O": 32, "Si": 16, "Y": 7}, "shows_crystalline_order": false, "formation_energy_ev_per_atom": -2.526, "r2scan_gap_ev": 3.55, "hse06_gap_ev": 4.49, "relaxation": {"converged": true, "steps": 7, "energy_change_ev": -0.098, "largest_force_left_ev_per_angstrom": 0.031}, "structure_from_the_learned_potential": {"cubic_cell_side_angstrom": 9.929, "positions_angstrom": {"Al": [[4.808, 6.624, 4.061], [8.45, 8.699, 0.237], [2.002, 0.06, 2.983], [8.996, 1.718, 8.747], [3.606, 9.808, 8.642], [5.955, 3.851, 4.335], [5.012, 4.803, 1.46], [1.659, 3.687, 5.195]], "N": [[0.862, 3.931, 1.981], [2.617, 3.377, 6.691], [5.354, 9.475, 9.11], [1.113, 8.079, 5.844], [5.905, 0.929, 1.62], [3.851, 3.25, 1.797], [8.049, 2.71, 7.481], [1.664, 4.021, 9.215], [7.888, 0.306, 9.333], [8.536, 9.649, 6.048], [1.762, 6.4, 0.709], [8.675, 6.911, 6.238], [7.353, 4.55, 5.355], [7.385, 8.4, 1.808], [6.335, 3.717, 2.486]], "O": [[4.535, 6.395, 2.359], [6.73, 6.905, 4.131], [8.759, 5.948, 2.596], [0.696, 1.739, 8.137], [5.1, 2.224, 4.11], [8.543, 0.948, 2.393], [6.786, 4.845, 8.438], [3.361, 9.397, 6.926], [2.586, 6.209, 7.946], [6.076, 0.62, 6.323], [2.942, 8.729, 9.877], [6.093, 2.382, 9.344], [0.225, 8.614, 0.146], [3.716, 7.563, 5.023], [1.697, 5.403, 4.788], [6.707, 9.829, 3.983], [9.134, 5.256, 9.771], [6.501, 5.789, 0.825], [7.658, 7.355, 9.171], [1.734, 8.425, 2.311], [9.891, 3.74, 5.686], [4.187, 5.435, 9.768], [4.731, 5.033, 4.776], [1.929, 1.306, 1.845], [6.01, 6.78, 6.604], [2.177, 2.67, 3.934], [7.925, 2.134, 4.826], [9.164, 2.79, 0.272], [2.72, 0.019, 4.545], [5.36, 3.262, 6.959], [9.184, 8.068, 3.852], [3.25, 1.593, 8.499]], "Si": [[2.031, 2.657, 8.135], [2.242, 2.866, 2.292], [7.193, 0.094, 2.455], [6.562, 3.242, 8.045], [7.977, 7.29, 3.015], [7.584, 5.739, 9.559], [1.633, 8.071, 0.665], [7.355, 0.623, 5.299], [8.36, 3.312, 5.949], [5.216, 2.381, 2.41], [0.3, 4.05, 0.336], [6.278, 0.806, 9.801], [2.665, 8.661, 5.622], [2.562, 5.524, 9.463], [7.258, 6.209, 5.69], [9.399, 8.321, 5.511]], "Y": [[8.564, 3.059, 2.51], [4.335, 5.222, 6.928], [1.014, 6.194, 2.892], [0.779, 5.97, 6.693], [5.168, 7.644, 0.62], [6.91, 8.747, 7.482], [4.052, 1.591, 5.986]]}}, "structure_relaxed_by_dft": {"cubic_cell_side_angstrom": 9.929, "positions_angstrom": {"Al": [[4.819, 6.634, 4.071], [8.437, 8.697, 0.239], [1.971, 0.091, 2.962], [9.014, 1.7, 8.743], [3.576, 9.822, 8.65], [5.954, 3.855, 4.321], [5.025, 4.819, 1.483], [1.654, 3.661, 5.189]], "N": [[0.861, 3.962, 1.974], [2.616, 3.373, 6.683], [5.33, 9.489, 9.102], [1.127, 8.051, 5.815], [5.885, 0.937, 1.621], [3.842, 3.287, 1.831], [8.057, 2.693, 7.479], [1.671, 4.02, 9.208], [7.876, 0.31, 9.338], [8.533, 9.623, 6.064], [1.77, 6.398, 0.708], [8.687, 6.892, 6.236], [7.34, 4.526, 5.362], [7.365, 8.406, 1.815], [6.34, 3.707, 2.48]], "O": [[4.543, 6.436, 2.369], [6.736, 6.895, 4.149], [8.742, 5.963, 2.594], [0.709, 1.723, 8.119], [5.087, 2.234, 4.111], [8.545, 0.937, 2.384], [6.817, 4.835, 8.455], [3.339, 9.415, 6.915], [2.612, 6.208, 7.956], [6.112, 0.641, 6.335], [2.925, 8.73, 9.875], [6.096, 2.387, 9.341], [0.208, 8.584, 0.137], [3.748, 7.589, 5.032], [1.702, 5.372, 4.778], [6.728, 9.844, 3.994], [9.132, 5.258, 9.797], [6.496, 5.805, 0.829], [7.651, 7.349, 9.174], [1.709, 8.446, 2.297], [9.898, 3.752, 5.729], [4.191, 5.416, 9.779], [4.718, 5.029, 4.753], [1.941, 1.325, 1.805], [6.015, 6.745, 6.603], [2.128, 2.625, 3.919], [7.97, 2.124, 4.809], [9.192, 2.786, 0.264], [2.696, 0.019, 4.526], [5.362, 3.277, 6.981], [9.165, 8.093, 3.856], [3.262, 1.608, 8.49]], "Si": [[2.03, 2.653, 8.127], [2.228, 2.882, 2.29], [7.176, 0.102, 2.457], [6.581, 3.244, 8.049], [7.968, 7.302, 3.027], [7.59, 5.742, 9.574], [1.625, 8.064, 0.661], [7.384, 0.629, 5.308], [8.374, 3.3, 5.949], [5.204, 2.389, 2.413], [0.31, 4.06, 0.328], [6.265, 0.81, 9.792], [2.668, 8.669, 5.606], [2.565, 5.518, 9.464], [7.272, 6.184, 5.703], [9.406, 8.3, 5.518]], "Y": [[8.565, 3.044, 2.5], [4.32, 5.202, 6.915], [0.993, 6.197, 2.903], [0.788, 5.949, 6.687], [5.163, 7.643, 0.601], [6.916, 8.755, 7.471], [4.067, 1.591, 6.022]]}}, "run_times": ["a learned potential's quench at 7 K/ps in LAMMPS, 4 melts to a run, 4 runs (400 atoms): 2,864 to 2,956 s each on 4 vCPUs (Intel Xeon).", "a learned potential's quench of 6 small cells in LAMMPS (78 atoms): 371 s on 4 vCPUs (AMD EPYC).", "r²SCAN relaxation, 6 runs (78 to 80 atoms): 16 to 62 s each on 16 vCPUs (AMD EPYC, Intel Xeon).", "r²SCAN single point, 6 runs (78 to 80 atoms): 8 to 15 s each on 16 vCPUs (AMD EPYC, Intel Xeon).", "HSE06 single point, 6 runs (78 to 80 atoms): 12 to 30 s each on 16 vCPUs (AMD EPYC, Intel Xeon)."]}